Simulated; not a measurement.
{"material": "P6₃/mmc Nb₄AlC₃(0001) on Im-3 IrP₃(110)", "family": "metals on semiconductors and insulators", "design": {"substrate": "IrP3", "film": "Nb4AlC3", "fit": 1}, "method": "One abrupt interface between two stoichiometric slabs in vacuum, at 0 K, with the film strained to the substrate. Indices are on the axes of each space group's standard setting. Each crystal was relaxed beforehand in r²SCAN+rVV10 in VASP. The learned potential PET-MAD ranked its faces and endings, and with D3 chose the arrangement, and but for magnetic metals and some other magnets set the film's thinning and inner displacements and each slab's far face, which DFT holds as they are. r²SCAN+rVV10 in our DFT code (PAW, 480 eV, dipole correction) relaxed up to 6 Å on each side of the interface, and the same atoms of each slab alone, for up to three pairs of endings. The values are those of the pair with the highest work of separation less the cost of its two cuts, which is the potential's less what the bare slabs gain in DFT. Band edges are those of the unstrained bulk crystals in HSE06, plus any spin–orbit shift from r²SCAN in VASP, lined up by the atoms' potentials in each slab's middle, and followed to the interface along any field there.", "check_against_measurements": {"summary": "The barriers were compared with published measurements on 249 pairs, whatever face was measured and with a pair's two barriers related by its measured gap, and were 0.45 eV off for electrons and 0.53 for holes (root mean square), with the largest misses on wide gaps. Their differences between two substrates under one metal beat predicting none, though for electrons only narrowly without the gaps of over 5 eV, but those between two metals on one substrate didn't: they were 0.44 eV off against 0.38, though 70% of those measured at 0.2 eV or more had the right sign. The works were compared with those of 62 pairs, mostly from liquid drops on ceramics or glass and then raised by 28% (the median by which the solid metals' calculated surface energies exceed their liquids' measured surface tensions), and were 0.76 J/m² too high on average, most of all on nitrides, SiC and diamond, and their differences were worse than predicting none (1.04 against 0.54 J/m²). The dipole is unchecked. Where two metals' barriers were calculated to differ by 0.65 eV or more, the measured difference was typically a third of that, so a ranking of metals is the calculation's, and may not hold in real contacts. The 25 electron barriers that were calculated at 0.6 eV or less, with 1.5 eV or more for holes, were 0.5 eV too low on average. About a fifth of the library was added after this comparison: most of its magnets, ordered alloys and semimetals, every crystal of over 24 atoms, and those with Pr, Nd or a noble gas. Eleven electron barriers with those metals, seven of them Cr's, were then 0.77 eV off, or 0.43 without Cr on BN, which was 2.2 eV too low. Three more were stopped unfinished.", "properties": {"electron barrier": {"bar": "missed, with an error in a change of substrate of 0.63 eV, against a bar of 0.40 and 1.31 for predicting no change", "least_change_taken_as_resolved": "0.65 eV"}, "hole barrier": {"bar": "missed, with an error in a change of substrate of 0.80 eV, against a bar of 0.40 and 1.71 for predicting no change", "least_change_taken_as_resolved": "0.8 eV"}}, "failed": {"a barrier's change between two metals on one substrate": "an error of 0.44 eV, against a bar of 0.40 and 0.38 for predicting no change", "work of separation": "an error in a change of 1.04 J/m², against a bar of 0.45 and 0.54 for predicting no change"}}, "known_limit": "Against measurements of liquid metals on crystals with a gap, this method's works of separation did worse than predicting no change. They are those of ideal, clean faces, and can be many times the measured ones, above all on diamond, SiC and nitrides.", "warnings": ["Nothing tests how far the two crystals would react in time, or whether this interface could be grown. Other faces, endings or oxygen contents can give very different values."], "caution": "Some of these results are doubtful; see the notes after them.", "substrate": {"formula": "IrP3", "space_group": "Im-3", "lattice_lengths_A": [8.019, 8.019, 8.019], "face": "(110)", "cells_in_the_ending": 1, "outer_planes_before_relaxing": "Ir, P₂ at 0.8 Å, P at 1.2 Å, P₂ at 2.0 Å (the cut goes through a plane of Ir₂, and leaves it partly filled, with Ir)", "on_the_relaxed_bare_face": "each element's outermost atom lies at a depth of 0.0 Å for Ir and 0.3 Å for P", "hse06_gap_eV": 0.7, "r2scan_rvv10_gap_without_spin_orbit_coupling_eV": 0.28, "spin_orbit_coupling_included": true, "bare_ionisation_energy_eV": 4.54, "bare_electron_affinity_eV": 3.84}, "film": {"formula": "Nb4AlC3", "space_group": "P6_3/mmc", "lattice_lengths_A": [3.135, 3.135, 24.262], "face": "(0001)", "cells_in_the_ending": 1, "outer_planes_before_relaxing": "Nb, C at 1.2 Å, Nb at 2.5 Å", "on_the_relaxed_bare_face": "each element's outermost atom lies at a depth of 0.0 Å for Nb, 1.1 Å for C and 9.9 Å for Al", "note": "The lattice lengths are the unstrained crystal's, and the bare levels the strained film's.", "bare_work_function_eV": 4.62}, "fit": "11 cells of Nb₄AlC₃(0001) on 2 of IrP₃(110), with [5-4-10] along [001], in 91.0 Å² and 216 atoms; the film is strained by +1.8% and −4.6% in the plane and +1.3% along its normal", "values": {"electron_barrier_eV": 0.99, "hole_barrier_eV": -0.3, "work_of_separation_J_per_m2": 3.74, "shortest_distance_across_A": 2.4, "interface_dipole_eV": -0.21}, "standard_errors": {"electron_barrier_eV": 0.3, "hole_barrier_eV": 0.3, "interface_dipole_eV": 0.3}, "definitions": {"electron_barrier_eV": "The substrate's conduction edge less the Fermi level.", "hole_barrier_eV": "The Fermi level less the substrate's valence edge.", "work_of_separation_J_per_m2": "The energy to part the interface into two relaxed slabs, with the film still strained.", "shortest_distance_across_A": "The shortest distance between an atom of the substrate and one of the film.", "interface_dipole_eV": "How far joining raises the film's levels against the substrate's, from where a common vacuum level puts them.", "standard_errors": "Rough allowances for tied endings, a field in a slab, charge in r²SCAN's bands or a semimetal's gap on the k-mesh. They aren't statistical, and leave out the method's own error."}, "search": ["the learned potential PET-MAD, with D3's dispersion, relaxed 64 placings of 2 pairs of endings, and has a work of separation of 3.95 J/m² for this one", "IrP₃ ends, before relaxing and in one cell of its face, in Ir, P₂ at 0.8 Å, P at 1.2 Å, P₂ at 2.0 Å (the cut goes through a plane of Ir₂, and leaves it partly filled, with Ir)", "Nb₄AlC₃ ends, before relaxing and in one cell of its face, in Nb, C at 1.2 Å, Nb at 2.5 Å"], "other_endings": ["in the same DFT with Nb₄AlC₃ ending in Al, Nb at 2.3 Å, which ranks 0.78 J/m² behind: electron barrier 1.09 eV, hole barrier −0.39 eV, dipole −0.55 eV and work of separation 3.01 J/m², with a bare work function of 4.38 eV for Nb₄AlC₃ and Al–P nearest across (its joined cell's furthest atom, of Al, moved 0.97 Å; less sure, for charge in r²SCAN's own bands, a negative barrier and states deep in a bare slab's gap)"], "bonding": "shortest distance across 2.40 Å (Nb–P, the film's atom first); contacts within 1.17 times their covalent radii and 0.7 Å of both atoms' shortest: Nb–P 20.9 per nm² at 2.40–3.14 Å, Nb–Ir 4.4 per nm² at 2.66–3.12 Å", "structure": {"cell_A": [[4.63, 6.548, 0.0], [-9.26, 6.548, 0.0], [0.0, 0.0, 48.0]], "symbols": "Ir P P P P P P Ir Ir P P P P P P Ir Ir P P P P P P Ir Ir P P P P P P Ir Ir P P P P P P Ir Ir P P P P P P Ir Ir P P P P P P Ir Ir P P P P P P Ir Ir P P P P P P Ir Ir P P P P P P Ir Ir P P P P P P Ir Ir P P P P P P Ir Ir P P P P P P Ir Ir P P P P P P Ir Ir P P P P P P Ir Ir P P P P P P Ir Al Nb C Nb C Nb C Nb Al Nb C Nb C Nb C Nb Al Nb C Nb C Nb C Nb Al Nb C Nb C Nb C Nb Al Nb C Nb C Nb C Nb Al Nb C Nb C Nb C Nb Al Nb C Nb C Nb C Nb Al Nb C Nb C Nb C Nb Al Nb C Nb C Nb C Nb Al Nb C Nb C Nb C Nb Al Nb C Nb C Nb C Nb", "substrate_atoms": 128, "positions_from_the_learned_potential_A": [[-5.73, 6.61, 7.19], [-6.83, 8.45, 7.73], [-5.24, 9.95, 7.8], [0.11, 4.9, 8.12], [-4.56, 6.79, 9.01], [-3.48, 8.72, 9.0], [-1.26, 5.83, 9.66], [-5.73, 11.44, 9.76], [1.16, 1.66, 9.72], [1.38, 3.98, 9.8], [-4.71, 9.58, 10.67], [-6.0, 7.76, 10.61], [0.05, 4.88, 11.35], [0.03, 1.42, 11.78], [3.32, 6.04, 11.78], [-1.16, 3.27, 12.59], [-5.79, 6.55, 12.59], [-4.66, 11.69, 13.38], [-7.94, 7.05, 13.38], [-4.66, 8.21, 13.82], [0.03, 3.52, 14.6], [1.32, 5.34, 14.6], [-5.95, 9.12, 15.39], [1.16, 1.64, 15.43], [3.47, 4.91, 15.43], [-3.31, 7.25, 15.47], [-0.03, 6.3, 16.26], [-1.32, 4.48, 16.26], [-4.6, 8.16, 17.04], [2.35, 4.68, 17.48], [1.0, 2.78, 17.48], [-5.79, 6.55, 18.27], [-1.16, 3.27, 18.27], [-6.98, 8.41, 19.05], [-5.63, 10.32, 19.05], [-0.03, 4.93, 19.49], [-4.6, 6.8, 20.27], [-3.31, 8.62, 20.27], [-1.32, 5.84, 21.06], [3.47, 4.91, 21.1], [1.16, 1.64, 21.1], [1.32, 3.98, 21.14], [-4.66, 9.57, 21.93], [-5.95, 7.75, 21.93], [0.03, 4.89, 22.72], [0.03, 1.41, 23.15], [3.31, 6.05, 23.15], [-1.16, 3.27, 23.92], [-5.78, 6.54, 23.95], [-4.65, 11.7, 24.69], [-7.91, 7.06, 24.73], [-4.64, 8.2, 25.16], [0.14, 3.52, 25.81], [1.33, 5.36, 25.91], [-5.88, 9.18, 26.69], [-8.01, 8.23, 26.75], [3.49, 4.99, 26.72], [-3.38, 7.2, 26.82], [0.02, 6.13, 27.6], [-1.22, 4.21, 27.47], [-4.63, 8.25, 28.48], [2.47, 4.67, 28.86], [1.57, 2.71, 28.89], [-0.75, 2.18, 28.65], [1.21, 6.61, 7.19], [0.11, 8.45, 7.73], [-2.92, 3.4, 7.8], [-6.84, 4.9, 8.12], [2.38, 6.79, 9.01], [-1.16, 2.18, 9.0], [-8.21, 5.83, 9.66], [-3.42, 4.89, 9.76], [-1.16, 8.21, 9.72], [-5.57, 3.98, 9.8], [-2.39, 3.04, 10.67], [0.94, 7.76, 10.61], [-6.9, 4.88, 11.35], [-2.28, 7.97, 11.78], [-3.63, 6.04, 11.78], [-3.47, 9.82, 12.59], [1.16, 6.55, 12.59], [-2.35, 5.14, 13.38], [-1.0, 7.05, 13.38], [2.28, 8.21, 13.82], [-2.28, 10.07, 14.6], [-5.63, 5.34, 14.6], [1.0, 9.12, 15.39], [-1.16, 8.18, 15.43], [-3.47, 4.91, 15.43], [3.63, 7.25, 15.47], [-6.98, 6.3, 16.26], [-3.63, 11.03, 16.26], [-2.28, 1.62, 17.04], [-4.6, 4.68, 17.48], [-1.32, 9.32, 17.48], [1.16, 6.55, 18.27], [-3.47, 9.82, 18.27], [-0.03, 8.41, 19.05], [-3.31, 3.77, 19.05], [-6.98, 4.93, 19.49], [2.35, 6.8, 20.27], [-1.0, 2.07, 20.27], [-3.63, 12.39, 21.06], [-3.47, 4.91, 21.1], [-1.16, 8.18, 21.1], [-5.63, 3.98, 21.14], [-2.35, 3.02, 21.93], [1.0, 7.75, 21.93], [-2.28, 11.44, 22.72], [-2.28, 7.96, 23.15], [-3.63, 6.05, 23.15], [-3.46, 9.82, 23.93], [1.16, 6.57, 23.95], [-2.37, 5.1, 24.72], [-1.01, 7.03, 24.72], [-2.37, 1.68, 25.24], [-2.25, 10.09, 25.91], [-5.56, 5.34, 26.01], [0.86, 9.07, 26.8], [-1.23, 8.09, 26.76], [-3.43, 4.85, 26.79], [-0.93, 0.76, 26.81], [-6.85, 6.36, 27.74], [-3.6, 11.24, 27.36], [1.7, 7.93, 28.71], [-3.99, 4.95, 29.06], [-1.14, 8.51, 29.07], [-2.97, 9.79, 28.91], [1.7, 3.04, 40.81], [0.56, 4.41, 38.58], [-0.15, 2.81, 37.38], [1.65, 2.99, 36.06], [0.54, 4.36, 34.72], [-0.2, 2.79, 33.36], [1.59, 2.98, 32.03], [0.48, 4.33, 30.74], [-7.14, 6.61, 40.81], [0.99, 1.43, 38.58], [-8.99, 6.38, 37.38], [-7.18, 6.56, 36.06], [0.93, 1.39, 34.71], [-4.42, 12.9, 33.37], [-7.2, 6.52, 31.99], [0.89, 1.36, 30.89], [-5.03, 11.37, 40.81], [3.09, 6.2, 38.58], [2.37, 4.6, 37.38], [-5.08, 11.33, 36.06], [3.05, 6.15, 34.71], [2.35, 4.55, 33.34], [-5.13, 11.28, 31.98], [2.99, 6.12, 30.78], [-4.19, 5.42, 40.81], [-5.33, 6.79, 38.58], [-6.05, 5.19, 37.38], [-4.24, 5.37, 36.06], [-5.4, 6.75, 34.73], [-6.1, 5.18, 33.34], [-4.31, 5.37, 32.04], [-5.42, 6.67, 30.49], [-2.09, 10.18, 40.81], [-3.22, 11.55, 38.58], [-3.94, 9.95, 37.38], [-2.13, 10.14, 36.06], [-3.28, 11.5, 34.7], [-4.05, 9.91, 33.38], [-2.25, 10.08, 32.12], [-3.31, 11.46, 30.86], [-4.61, 8.4, 40.81], [-5.75, 9.77, 38.58], [-6.47, 8.17, 37.38], [-4.66, 8.35, 36.06], [-5.82, 9.72, 34.73], [-6.51, 8.11, 33.32], [-4.77, 8.24, 32.02], [-5.88, 9.64, 30.75], [-1.25, 4.23, 40.81], [-2.38, 5.6, 38.58], [-3.1, 4.0, 37.38], [-1.29, 4.18, 36.06], [-2.41, 5.55, 34.72], [-3.16, 3.96, 33.39], [-1.33, 4.17, 32.04], [-2.52, 5.54, 30.92], [0.86, 8.99, 40.81], [-4.91, 3.81, 38.58], [-1.0, 8.76, 37.38], [0.81, 8.95, 36.06], [-4.96, 3.78, 34.73], [-1.03, 8.7, 33.42], [0.72, 8.92, 32.06], [-5.1, 3.72, 30.87], [-1.67, 7.21, 40.81], [-2.8, 8.58, 38.58], [-3.52, 6.98, 37.38], [-1.71, 7.16, 36.06], [-2.87, 8.54, 34.73], [-3.6, 6.92, 33.44], [-1.72, 7.08, 32.14], [-2.91, 8.38, 31.05], [-0.83, 1.25, 40.81], [-1.96, 2.62, 38.58], [1.95, 7.57, 37.38], [-0.87, 1.21, 36.06], [-2.01, 2.58, 34.71], [1.9, 7.52, 33.37], [-0.94, 1.2, 32.05], [-2.09, 2.58, 30.9], [1.28, 6.02, 40.81], [0.14, 7.39, 38.58], [-0.57, 5.79, 37.38], [1.23, 5.97, 36.06], [0.1, 7.34, 34.73], [-0.57, 5.73, 33.36], [1.23, 5.91, 32.0], [0.08, 7.35, 30.82]], "relaxed_positions_A": [[-5.73, 6.61, 7.19], [-6.83, 8.45, 7.73], [-5.24, 9.95, 7.8], [0.11, 4.9, 8.12], [-4.56, 6.79, 9.01], [-3.48, 8.72, 9.0], [-1.26, 5.83, 9.66], [-5.73, 11.44, 9.76], [1.16, 1.66, 9.72], [1.38, 3.98, 9.8], [-4.71, 9.58, 10.67], [-6.0, 7.76, 10.61], [0.05, 4.88, 11.35], [0.03, 1.42, 11.78], [3.32, 6.04, 11.78], [-1.16, 3.27, 12.59], [-5.79, 6.55, 12.59], [-4.66, 11.69, 13.38], [-7.94, 7.05, 13.38], [-4.66, 8.21, 13.82], [0.03, 3.52, 14.6], [1.32, 5.34, 14.6], [-5.95, 9.12, 15.39], [1.16, 1.64, 15.43], [3.47, 4.91, 15.43], [-3.31, 7.25, 15.47], [-0.03, 6.3, 16.26], [-1.32, 4.48, 16.26], [-4.6, 8.16, 17.04], [2.35, 4.68, 17.48], [1.0, 2.78, 17.48], [-5.79, 6.55, 18.27], [-1.16, 3.27, 18.27], [-6.98, 8.41, 19.05], [-5.63, 10.32, 19.05], [-0.03, 4.93, 19.49], [-4.6, 6.8, 20.27], [-3.31, 8.62, 20.27], [-1.32, 5.84, 21.06], [3.47, 4.91, 21.1], [1.16, 1.64, 21.1], [1.32, 3.98, 21.14], [-4.66, 9.57, 21.93], [-5.95, 7.75, 21.93], [0.03, 4.89, 22.72], [0.03, 1.41, 23.15], [3.31, 6.05, 23.15], [-1.16, 3.27, 23.9], [-5.8, 6.55, 23.95], [-4.62, 11.72, 24.78], [-7.93, 7.07, 24.76], [-4.7, 8.24, 25.14], [0.13, 3.52, 25.79], [1.39, 5.32, 25.84], [-5.88, 9.27, 26.73], [-8.01, 8.29, 26.77], [3.48, 5.07, 26.81], [-3.44, 7.18, 26.73], [0.09, 6.08, 27.51], [-1.24, 4.24, 27.4], [-4.49, 8.36, 28.38], [2.32, 4.85, 28.86], [1.49, 2.82, 28.9], [-0.82, 2.26, 28.63], [1.21, 6.61, 7.19], [0.11, 8.45, 7.73], [-2.92, 3.4, 7.8], [-6.84, 4.9, 8.12], [2.38, 6.79, 9.01], [-1.16, 2.18, 9.0], [-8.21, 5.83, 9.66], [-3.42, 4.89, 9.76], [-1.16, 8.21, 9.72], [-5.57, 3.98, 9.8], [-2.39, 3.04, 10.67], [0.94, 7.76, 10.61], [-6.9, 4.88, 11.35], [-2.28, 7.97, 11.78], [-3.63, 6.04, 11.78], [-3.47, 9.82, 12.59], [1.16, 6.55, 12.59], [-2.35, 5.14, 13.38], [-1.0, 7.05, 13.38], [2.28, 8.21, 13.82], [-2.28, 10.07, 14.6], [-5.63, 5.34, 14.6], [1.0, 9.12, 15.39], [-1.16, 8.18, 15.43], [-3.47, 4.91, 15.43], [3.63, 7.25, 15.47], [-6.98, 6.3, 16.26], [-3.63, 11.03, 16.26], [-2.28, 1.62, 17.04], [-4.6, 4.68, 17.48], [-1.32, 9.32, 17.48], [1.16, 6.55, 18.27], [-3.47, 9.82, 18.27], [-0.03, 8.41, 19.05], [-3.31, 3.77, 19.05], [-6.98, 4.93, 19.49], [2.35, 6.8, 20.27], [-1.0, 2.07, 20.27], [-3.63, 12.39, 21.06], [-3.47, 4.91, 21.1], [-1.16, 8.18, 21.1], [-5.63, 3.98, 21.14], [-2.35, 3.02, 21.93], [1.0, 7.75, 21.93], [-2.28, 11.44, 22.72], [-2.28, 7.96, 23.15], [-3.63, 6.05, 23.15], [-3.47, 9.82, 23.96], [1.16, 6.55, 23.92], [-2.37, 5.1, 24.7], [-1.0, 6.99, 24.71], [-2.41, 1.69, 25.23], [-2.23, 9.98, 26.0], [-5.66, 5.31, 26.01], [0.81, 9.07, 26.84], [-1.26, 8.01, 26.75], [-3.49, 4.87, 26.74], [-0.95, 0.84, 26.81], [-6.86, 6.45, 27.79], [-3.87, 11.66, 28.22], [1.59, 8.11, 28.81], [-4.09, 5.01, 28.98], [-1.55, 7.62, 29.06], [-2.65, 9.75, 28.38], [1.62, 3.24, 40.76], [0.48, 4.61, 38.53], [-0.24, 3.01, 37.33], [1.57, 3.2, 36.02], [0.44, 4.58, 34.69], [-0.27, 2.98, 33.34], [1.52, 3.16, 32.06], [0.41, 4.51, 30.81], [-7.22, 6.82, 40.76], [0.9, 1.64, 38.53], [-9.08, 6.59, 37.33], [-7.27, 6.77, 36.02], [0.85, 1.59, 34.68], [-4.5, 13.08, 33.32], [-7.29, 6.69, 31.95], [0.8, 1.54, 30.9], [-5.12, 11.58, 40.76], [3.01, 6.4, 38.53], [2.29, 4.8, 37.33], [-5.17, 11.53, 36.02], [2.97, 6.35, 34.68], [2.26, 4.74, 33.33], [-5.2, 11.48, 31.98], [2.92, 6.32, 30.81], [-4.28, 5.62, 40.76], [-5.41, 7.0, 38.53], [-6.13, 5.4, 37.33], [-4.32, 5.58, 36.02], [-5.47, 6.95, 34.67], [-6.2, 5.36, 33.28], [-4.38, 5.56, 31.99], [-5.46, 6.89, 30.57], [-2.17, 10.39, 40.76], [-3.31, 11.76, 38.53], [-4.03, 10.16, 37.33], [-2.22, 10.34, 36.02], [-3.36, 11.71, 34.67], [-4.08, 10.12, 33.31], [-2.3, 10.29, 32.04], [-3.41, 11.63, 30.75], [-4.7, 8.6, 40.76], [-5.83, 9.97, 38.53], [-6.55, 8.37, 37.33], [-4.74, 8.56, 36.02], [-5.89, 9.91, 34.68], [-6.58, 8.3, 33.29], [-4.81, 8.47, 31.98], [-5.99, 9.85, 30.83], [-1.33, 4.43, 40.76], [-2.47, 5.8, 38.53], [-3.19, 4.21, 37.33], [-1.38, 4.39, 36.02], [-2.5, 5.77, 34.68], [-3.22, 4.18, 33.34], [-1.4, 4.39, 31.99], [-2.54, 5.81, 30.79], [0.77, 9.2, 40.76], [-4.99, 4.02, 38.53], [-1.08, 8.97, 37.33], [0.73, 9.15, 36.02], [-5.04, 3.99, 34.68], [-1.12, 8.92, 33.36], [0.69, 9.15, 32.07], [-5.11, 3.93, 30.87], [-1.75, 7.41, 40.76], [-2.89, 8.78, 38.53], [-3.61, 7.18, 37.33], [-1.8, 7.36, 36.02], [-2.94, 8.74, 34.68], [-3.69, 7.13, 33.33], [-1.83, 7.35, 32.07], [-2.99, 8.69, 30.88], [-0.91, 1.46, 40.76], [-2.05, 2.83, 38.53], [1.87, 7.78, 37.33], [-0.96, 1.41, 36.02], [-2.09, 2.79, 34.69], [1.84, 7.74, 33.35], [-1.01, 1.4, 32.04], [-2.13, 2.79, 30.89], [1.19, 6.22, 40.76], [0.06, 7.59, 38.53], [-0.66, 5.99, 37.33], [1.15, 6.17, 36.02], [0.02, 7.55, 34.69], [-0.67, 5.94, 33.31], [1.15, 6.11, 32.01], [0.09, 7.57, 30.85]], "largest_force_eV_per_A": 0.083}, "notes_on_the_results": {"warnings": ["Alone, the slab of IrP₃ has states deep in its gap, as a face that isn't fully reconstructed does. Its bare levels, the dipole and the work may therefore be far from a real surface's, and so may the line-up where the crystals hardly bond.", "The Fermi level has reached r²SCAN's own valence band, whose carriers hold it back, so the barriers are less sure. The edges are read just behind the relaxed atoms.", "A negative barrier's size isn't reliable, since the edges were corrected after the charge had settled, and the k-mesh misses the band's extremum. It means that there is little or no barrier, and that the other is about the gap.", "The joined cell has rearranged, moving an atom of P in IrP₃ by 1.7 Å, and another search could end elsewhere.", "The crystals have begun to react or mix, and the values include that. These atoms have lost at least half of their shortest bonds to their own crystal, and are bonded to the other: 1 P of IrP₃ (from P to Nb)."]}, "run_times": ["structure search with the learned potential PET-MAD and D3 (216 atoms): 660 s on 16 vCPUs (AMD EPYC).", "r²SCAN+rVV10 potentials and edges of a bulk crystal in our DFT code (16 atoms): 5 s on 16 vCPUs (AMD EPYC).", "HSE06 band edges of a bulk crystal in our DFT code (16 atoms): 12 s on 16 vCPUs (AMD EPYC).", "r²SCAN+rVV10 relaxation of a slab in our DFT code, 5 runs (88 to 216 atoms): 124 to 1,945 s each on 16 vCPUs (Intel Xeon).", "r²SCAN+rVV10 single point of a slab in our DFT code, 2 runs (216 atoms): 220 to 402 s each on 60 vCPUs (AMD EPYC).", "r²SCAN+rVV10 single point of a slab in our DFT code, 3 runs (88 to 128 atoms): 86 to 199 s each on 16 vCPUs (Intel Xeon)."]}